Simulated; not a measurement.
{"material": "P6₃/mmc Ru(0001) on F-43m CdTe(110)", "family": "metals on semiconductors and insulators", "design": {"substrate": "CdTe", "film": "Ru", "fit": 1}, "method": "One abrupt interface between two stoichiometric slabs in vacuum, at 0 K, with the film strained to the substrate. Indices are on the axes of each space group's standard setting. Each crystal was relaxed beforehand in r²SCAN+rVV10 in VASP. The learned potential PET-MAD ranked its faces and endings, and with D3 chose the arrangement, and but for magnetic metals and some other magnets set the film's thinning and inner displacements and each slab's far face, which DFT holds as they are. r²SCAN+rVV10 in our DFT code (PAW, 480 eV, dipole correction) relaxed up to 6 Å on each side of the interface, and the same atoms of each slab alone, for up to three pairs of endings. The values are those of the pair with the highest work of separation less the cost of its two cuts, which is the potential's less what the bare slabs gain in DFT. Band edges are those of the unstrained bulk crystals in HSE06, plus any spin–orbit shift from r²SCAN in VASP, lined up by the atoms' potentials in each slab's middle, and followed to the interface along any field there.", "check_against_measurements": {"summary": "The barriers were compared with published measurements on 249 pairs, whatever face was measured and with a pair's two barriers related by its measured gap, and were 0.45 eV off for electrons and 0.53 for holes (root mean square), with the largest misses on wide gaps. Their differences between two substrates under one metal beat predicting none, though for electrons only narrowly without the gaps of over 5 eV, but those between two metals on one substrate didn't: they were 0.44 eV off against 0.38, though 70% of those measured at 0.2 eV or more had the right sign. The works were compared with those of 62 pairs, mostly from liquid drops on ceramics or glass and then raised by 28% (the median by which the solid metals' calculated surface energies exceed their liquids' measured surface tensions), and were 0.76 J/m² too high on average, most of all on nitrides, SiC and diamond, and their differences were worse than predicting none (1.04 against 0.54 J/m²). The dipole is unchecked. Where two metals' barriers were calculated to differ by 0.65 eV or more, the measured difference was typically a third of that, so a ranking of metals is the calculation's, and may not hold in real contacts. The 25 electron barriers that were calculated at 0.6 eV or less, with 1.5 eV or more for holes, were 0.5 eV too low on average. About a fifth of the library was added after this comparison: most of its magnets, ordered alloys and semimetals, every crystal of over 24 atoms, and those with Pr, Nd or a noble gas. Eleven electron barriers with those metals, seven of them Cr's, were then 0.77 eV off, or 0.43 without Cr on BN, which was 2.2 eV too low. Three more were stopped unfinished.", "properties": {"electron barrier": {"bar": "missed, with an error in a change of substrate of 0.63 eV, against a bar of 0.40 and 1.31 for predicting no change", "least_change_taken_as_resolved": "0.65 eV"}, "hole barrier": {"bar": "missed, with an error in a change of substrate of 0.80 eV, against a bar of 0.40 and 1.71 for predicting no change", "least_change_taken_as_resolved": "0.8 eV"}}, "failed": {"a barrier's change between two metals on one substrate": "an error of 0.44 eV, against a bar of 0.40 and 0.38 for predicting no change", "work of separation": "an error in a change of 1.04 J/m², against a bar of 0.45 and 0.54 for predicting no change"}}, "known_limit": "Against measurements of liquid metals on crystals with a gap, this method's works of separation did worse than predicting no change. They are those of ideal, clean faces, and can be many times the measured ones, above all on diamond, SiC and nitrides. Our DFT code often warns that a k-mesh, which is shifted off Γ, lacks the crystal's symmetry. For 107 bulk crystals with that warning, the HSE06 gaps were within 0.1 eV of VASP's. Its effect on the slabs is untested.", "warnings": ["Nothing tests how far the two crystals would react in time, or whether this interface could be grown. Other faces, endings or oxygen contents can give very different values."], "caution": "Some of these results are doubtful; see the notes after them.", "substrate": {"formula": "CdTe", "space_group": "F-43m", "lattice_lengths_A": [6.527, 6.527, 6.527], "face": "(110)", "cells_in_the_ending": 1, "outer_planes_before_relaxing": "CdTe, CdTe at 2.3 Å", "on_the_relaxed_bare_face": "each element's outermost atom lies at a depth of 0.0 Å for Te and 0.8 Å for Cd", "hse06_gap_eV": 1.29, "r2scan_rvv10_gap_without_spin_orbit_coupling_eV": 1.17, "spin_orbit_coupling_included": true, "bare_ionisation_energy_eV": 5.45, "bare_electron_affinity_eV": 4.16}, "film": {"formula": "Ru", "space_group": "P6_3/mmc", "lattice_lengths_A": [2.699, 2.699, 4.267], "face": "(0001)", "cells_in_the_ending": 1, "outer_planes_before_relaxing": "Ru, Ru at 2.1 Å", "note": "The lattice lengths are the unstrained crystal's, and the bare levels the strained film's.", "bare_work_function_eV": 5.22}, "fit": "10 cells of Ru(0001) on 2 of CdTe(110), with [1-100] along [1-10], in 60.2 Å² and 100 atoms; the film is strained by −1.3% and −3.3% in the plane and +1.2% along its normal", "values": {"electron_barrier_eV": -0.15, "hole_barrier_eV": 1.44, "work_of_separation_J_per_m2": 1.69, "shortest_distance_across_A": 2.67, "interface_dipole_eV": 1.21}, "standard_errors": {"electron_barrier_eV": 0.2, "hole_barrier_eV": 0.2, "interface_dipole_eV": 0.2}, "definitions": {"electron_barrier_eV": "The substrate's conduction edge less the Fermi level.", "hole_barrier_eV": "The Fermi level less the substrate's valence edge.", "work_of_separation_J_per_m2": "The energy to part the interface into two relaxed slabs, with the film still strained.", "shortest_distance_across_A": "The shortest distance between an atom of the substrate and one of the film.", "interface_dipole_eV": "How far joining raises the film's levels against the substrate's, from where a common vacuum level puts them.", "standard_errors": "Rough allowances for tied endings, a field in a slab, charge in r²SCAN's bands or a semimetal's gap on the k-mesh. They aren't statistical, and leave out the method's own error."}, "search": ["the learned potential PET-MAD, with D3's dispersion, relaxed 32 placings, and has a work of separation of 1.60 J/m² for this one", "CdTe ends, before relaxing and in one cell of its face, in CdTe, CdTe at 2.3 Å", "Ru ends, before relaxing and in one cell of its face, in Ru, Ru at 2.1 Å"], "other_endings": [], "bonding": "shortest distance across 2.67 Å (Ru–Te, the film's atom first); contacts within 1.17 times their covalent radii and 0.7 Å of both atoms' shortest: Ru–Te 10.0 per nm² at 2.67–2.78 Å, Ru–Cd 10.0 per nm² at 2.75–2.83 Å", "structure": {"cell_A": [[4.615, 0.0, 0.0], [0.0, 13.054, 0.0], [0.0, 0.0, 48.0]], "symbols": "Cd Te Cd Te Cd Te Cd Te Cd Te Cd Te Cd Te Cd Te Cd Te Cd Te Cd Te Cd Te Cd Te Cd Te Cd Te Cd Te Cd Te Cd Te Cd Te Cd Te Ru Ru Ru Ru Ru Ru Ru Ru Ru Ru Ru Ru Ru Ru Ru Ru Ru Ru Ru Ru Ru Ru Ru Ru Ru Ru Ru Ru Ru Ru Ru Ru Ru Ru Ru Ru Ru Ru Ru Ru Ru Ru Ru Ru Ru Ru Ru Ru Ru Ru Ru Ru Ru Ru Ru Ru Ru Ru Ru Ru", "substrate_atoms": 40, "positions_from_the_learned_potential_A": [[2.3, 3.73, 7.74], [4.61, 5.04, 6.93], [4.61, 12.99, 9.35], [2.3, 1.58, 9.48], [2.31, 3.26, 11.74], [0.0, 4.9, 11.74], [0.0, 6.53, 14.05], [2.31, 1.63, 14.05], [2.31, 3.26, 16.36], [0.0, 4.9, 16.36], [0.0, 0.0, 18.67], [2.31, 1.63, 18.67], [2.31, 3.26, 20.97], [0.0, 4.9, 20.97], [0.0, 0.0, 23.28], [2.31, 1.63, 23.28], [2.18, 3.23, 25.56], [4.5, 4.86, 25.55], [0.2, 12.33, 28.09], [1.98, 1.99, 28.2], [2.3, 10.26, 7.74], [4.61, 11.57, 6.93], [4.61, 6.46, 9.35], [2.3, 8.11, 9.48], [2.31, 9.79, 11.74], [0.0, 11.42, 11.74], [0.0, 13.05, 14.05], [2.31, 8.16, 14.05], [2.31, 9.79, 16.36], [0.0, 11.42, 16.36], [0.0, 6.53, 18.67], [2.31, 8.16, 18.67], [2.31, 9.79, 20.97], [0.0, 11.42, 20.97], [0.0, 6.53, 23.28], [2.31, 8.16, 23.28], [2.43, 9.76, 25.56], [0.11, 11.38, 25.53], [4.37, 5.9, 28.09], [2.53, 8.5, 28.16], [4.22, 8.44, 41.07], [3.44, 9.74, 38.99], [4.22, 8.44, 36.82], [3.43, 9.74, 34.68], [4.2, 8.44, 32.49], [3.43, 9.77, 30.39], [4.22, 11.05, 41.07], [3.44, 12.35, 38.99], [4.22, 11.05, 36.82], [3.43, 12.35, 34.68], [4.21, 11.05, 32.52], [3.41, 12.33, 30.46], [1.91, 9.74, 41.07], [1.13, 11.05, 38.99], [1.91, 9.74, 36.82], [1.13, 11.04, 34.68], [1.91, 9.73, 32.5], [1.12, 11.05, 30.45], [4.22, 0.6, 41.07], [3.44, 1.91, 38.99], [4.22, 0.6, 36.82], [3.43, 1.91, 34.68], [4.22, 0.61, 32.5], [3.45, 1.91, 30.42], [1.91, 12.35, 41.07], [1.13, 0.6, 38.99], [1.91, 12.35, 36.82], [1.13, 0.61, 34.68], [1.89, 12.36, 32.52], [1.12, 0.58, 30.38], [4.22, 3.22, 41.07], [3.44, 4.52, 38.99], [4.22, 3.21, 36.82], [3.44, 4.52, 34.68], [4.22, 3.21, 32.51], [3.43, 4.52, 30.44], [1.91, 1.91, 41.07], [1.13, 3.22, 38.99], [1.91, 1.91, 36.82], [1.13, 3.21, 34.68], [1.91, 1.91, 32.48], [1.12, 3.25, 30.4], [4.22, 5.83, 41.07], [3.44, 7.13, 38.99], [4.22, 5.83, 36.82], [3.43, 7.13, 34.68], [4.21, 5.83, 32.5], [3.42, 7.11, 30.39], [1.91, 4.52, 41.07], [1.13, 5.83, 38.99], [1.91, 4.52, 36.82], [1.13, 5.83, 34.68], [1.91, 4.51, 32.53], [1.14, 5.81, 30.46], [1.91, 7.13, 41.07], [1.13, 8.44, 38.99], [1.91, 7.13, 36.82], [1.12, 8.44, 34.67], [1.91, 7.14, 32.51], [1.11, 8.44, 30.42]], "relaxed_positions_A": [[2.3, 3.73, 7.74], [4.61, 5.04, 6.93], [4.61, 12.99, 9.35], [2.3, 1.58, 9.48], [2.31, 3.26, 11.74], [0.0, 4.9, 11.74], [0.0, 6.53, 14.05], [2.31, 1.63, 14.05], [2.31, 3.26, 16.36], [0.0, 4.9, 16.36], [0.0, 0.0, 18.67], [2.31, 1.63, 18.67], [2.31, 3.26, 20.97], [0.0, 4.9, 20.97], [0.0, 0.0, 23.28], [2.31, 1.63, 23.28], [2.24, 3.24, 25.6], [4.55, 4.87, 25.54], [0.26, 12.33, 28.12], [1.99, 1.98, 28.19], [2.3, 10.26, 7.74], [4.61, 11.57, 6.93], [4.61, 6.46, 9.35], [2.3, 8.11, 9.48], [2.31, 9.79, 11.74], [0.0, 11.42, 11.74], [0.0, 13.05, 14.05], [2.31, 8.16, 14.05], [2.31, 9.79, 16.36], [0.0, 11.42, 16.36], [0.0, 6.53, 18.67], [2.31, 8.16, 18.67], [2.31, 9.79, 20.97], [0.0, 11.42, 20.97], [0.0, 6.53, 23.28], [2.31, 8.16, 23.28], [2.37, 9.77, 25.6], [0.06, 11.39, 25.53], [4.3, 5.83, 28.11], [2.54, 8.48, 28.17], [4.23, 8.43, 41.1], [3.44, 9.73, 39.01], [4.22, 8.42, 36.85], [3.44, 9.73, 34.66], [4.2, 8.43, 32.52], [3.42, 9.75, 30.4], [4.23, 11.04, 41.1], [3.44, 12.34, 39.01], [4.22, 11.03, 36.85], [3.44, 12.34, 34.67], [4.21, 11.04, 32.52], [3.42, 12.31, 30.46], [1.92, 9.73, 41.1], [1.13, 11.04, 39.01], [1.91, 9.73, 36.85], [1.13, 11.03, 34.66], [1.9, 9.72, 32.51], [1.12, 11.03, 30.45], [4.23, 0.59, 41.1], [3.44, 1.9, 39.01], [4.22, 0.59, 36.85], [3.44, 1.9, 34.67], [4.21, 0.59, 32.51], [3.43, 1.9, 30.43], [1.92, 12.34, 41.1], [1.13, 0.59, 39.01], [1.91, 12.34, 36.85], [1.13, 0.59, 34.66], [1.9, 12.33, 32.51], [1.12, 0.58, 30.41], [4.23, 3.2, 41.1], [3.44, 4.51, 39.01], [4.22, 3.2, 36.85], [3.44, 4.5, 34.67], [4.22, 3.2, 32.52], [3.43, 4.52, 30.45], [1.92, 1.9, 41.1], [1.13, 3.2, 39.01], [1.91, 1.9, 36.85], [1.13, 3.2, 34.66], [1.91, 1.9, 32.51], [1.12, 3.23, 30.4], [4.23, 5.81, 41.1], [3.44, 7.12, 39.01], [4.22, 5.81, 36.85], [3.44, 7.12, 34.66], [4.22, 5.81, 32.5], [3.43, 7.11, 30.42], [1.92, 4.51, 41.1], [1.13, 5.81, 39.01], [1.91, 4.51, 36.85], [1.13, 5.82, 34.66], [1.91, 4.51, 32.52], [1.13, 5.79, 30.45], [1.92, 7.12, 41.1], [1.13, 8.43, 39.01], [1.91, 7.12, 36.85], [1.13, 8.42, 34.66], [1.9, 7.12, 32.52], [1.11, 8.42, 30.43]], "largest_force_eV_per_A": 0.014}, "notes_on_the_results": {"warnings": ["The Fermi level has reached r²SCAN's own conduction band, whose carriers hold it back, so the barriers are less sure. The edges are read just behind the relaxed atoms.", "A negative barrier's size isn't reliable, since the edges were corrected after the charge had settled, and the k-mesh misses the band's extremum. It means that there is little or no barrier, and that the other is about the gap."]}, "run_times": ["structure search with the learned potential PET-MAD and D3 (100 atoms): 98 s on 16 vCPUs (Intel Xeon).", "r²SCAN+rVV10 potentials and edges of a bulk crystal in our DFT code (2 atoms): 4 s on 16 vCPUs (AMD EPYC).", "HSE06 band edges of a bulk crystal in our DFT code (2 atoms): 9 s on 16 vCPUs (AMD EPYC).", "r²SCAN+rVV10 relaxation of a slab in our DFT code, 3 runs (40 to 100 atoms): 48 to 580 s each on 16 vCPUs (AMD EPYC, Intel Xeon).", "r²SCAN+rVV10 single point of a slab in our DFT code (100 atoms): 510 s on 60 vCPUs (Intel Xeon).", "r²SCAN+rVV10 single point of a slab in our DFT code, 2 runs (40 to 60 atoms): 91 to 98 s each on 16 vCPUs (AMD EPYC)."]}